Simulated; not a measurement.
{"material": "amorphous Si₆₂Y₂₇Ta₁₁ oxide", "family": "silicate, aluminate and oxynitride glasses", "design": {"Al": 0, "Mg": 0, "Sr": 0, "La": 0, "Y": 27, "Sc": 0, "Ta": 11, "Ti": 0, "nitrogen": 0}, "nominal_atomic_percent": {"Si": 21.23, "Y": 9.25, "Ta": 3.77, "O": 65.75}, "method": "One small cell of this glass, which a learned potential quenched from the melt. r²SCAN in the DFT code relaxed the atoms without spin, in a cell whose volume the potential had set, and HSE06 was run on the result. A gap lies between a cell's highest filled and lowest empty levels at Γ, so tail and defect states count. The formation energy is from the elements' crystals and O₂ and N₂ molecules, with no correction. The quench is many orders of magnitude faster than any real melt's, and the glass has no hydrogen or pores, so a deposited film may be denser or lighter. This composition may crystallise or unmix when it is really melted.", "check_against_measurements": "None of these values has been checked against measurements.", "atoms_in_the_cell": {"O": 52, "Si": 17, "Ta": 3, "Y": 7}, "shows_crystalline_order": false, "formation_energy_ev_per_atom": -3.133, "r2scan_gap_ev": 4.106, "hse06_gap_ev": 5.263, "relaxation": {"converged": true, "steps": 8, "energy_change_ev": -0.206, "largest_force_left_ev_per_angstrom": 0.038}, "structure_from_the_learned_potential": {"cubic_cell_side_angstrom": 10.419, "positions_angstrom": {"O": [[8.687, 4.945, 1.154], [9.105, 0.03, 8.911], [7.761, 8.763, 3.71], [7.608, 2.487, 9.787], [2.604, 9.044, 8.94], [6.852, 5.353, 9.698], [7.571, 9.537, 6.976], [4.433, 3.326, 3.179], [5.217, 0.371, 9.108], [7.723, 8.388, 9.454], [6.899, 1.659, 7.144], [9.218, 0.21, 1.383], [0.365, 0.959, 3.845], [1.692, 4.019, 7.135], [0.439, 1.275, 10.37], [6.784, 2.274, 2.314], [4.698, 3.439, 5.702], [10.064, 7.971, 2.552], [1.506, 7.491, 6.659], [2.346, 3.295, 9.732], [6.357, 5.214, 6.833], [3.833, 1.12, 4.456], [0.407, 5.018, 9.237], [6.202, 4.821, 1.885], [4.298, 7.03, 1.908], [2.786, 4.873, 1.365], [4.473, 7.611, 7.25], [6.401, 9.548, 1.23], [7.023, 7.114, 1.14], [4.229, 10.206, 6.663], [4.455, 8.822, 4.406], [8.657, 0.849, 5.24], [1.747, 7.26, 1.065], [2.366, 2.256, 1.724], [8.152, 6.295, 3.507], [0.457, 1.969, 6.276], [5.103, 5.886, 4.705], [9.72, 7.606, 5.125], [10.283, 4.197, 4.996], [4.669, 3.003, 0.714], [0.11, 8.862, 0.038], [2.274, 3.188, 4.733], [2.311, 6.491, 3.543], [6.222, 0.275, 4.959], [5.241, 8.032, 9.681], [7.017, 3.903, 4.573], [10.018, 2.843, 1.983], [0.353, 9.823, 6.012], [2.859, 5.736, 8.765], [1.47, 9.87, 1.956], [4.965, 3.448, 8.512], [9.724, 8.154, 7.747]], "Si": [[10.309, 0.795, 5.361], [1.852, 4.457, 8.681], [0.771, 8.493, 1.545], [7.338, 0.505, 6.131], [4.613, 10.274, 5.097], [1.029, 3.429, 5.761], [7.238, 5.514, 0.794], [8.473, 9.103, 8.248], [0.147, 8.25, 6.3], [6.544, 8.366, 0.173], [3.804, 2.758, 4.55], [5.88, 4.6, 5.447], [2.853, 6.378, 2.043], [3.066, 3.395, 0.781], [5.594, 3.303, 2.073], [8.953, 7.661, 3.706], [9.878, 10.4, 10.329]], "Ta": [[0.766, 1.333, 2.016], [6.074, 2.067, 8.824], [4.293, 9.18, 8.331]], "Y": [[5.974, 7.259, 3.205], [3.328, 7.124, 5.329], [7.466, 0.275, 2.685], [8.778, 4.195, 3.445], [1.275, 7.318, 9.036], [9.54, 3.435, 10.288], [5.169, 5.697, 8.461]]}}, "structure_relaxed_by_dft": {"cubic_cell_side_angstrom": 10.419, "positions_angstrom": {"O": [[8.721, 4.966, 1.231], [9.09, 0.027, 8.907], [7.745, 8.786, 3.611], [7.682, 2.414, 9.782], [2.632, 9.037, 8.912], [6.909, 5.259, 9.758], [7.605, 9.543, 6.937], [4.405, 3.389, 3.244], [5.39, 0.267, 9.043], [7.696, 8.368, 9.398], [6.982, 1.689, 7.04], [9.212, 0.186, 1.385], [0.45, 0.997, 3.872], [1.703, 4.029, 7.152], [0.419, 1.301, 10.375], [6.701, 2.291, 2.264], [4.694, 3.448, 5.771], [10.028, 7.924, 2.49], [1.476, 7.467, 6.665], [2.357, 3.317, 9.745], [6.358, 5.226, 6.861], [3.876, 1.12, 4.477], [0.41, 5.022, 9.24], [6.23, 4.877, 1.973], [4.286, 6.973, 1.877], [2.63, 4.907, 1.411], [4.453, 7.561, 7.259], [6.37, 9.557, 1.139], [7.047, 7.128, 1.136], [4.27, 10.172, 6.664], [4.463, 8.808, 4.396], [8.705, 0.823, 5.185], [1.749, 7.307, 1.023], [2.311, 2.292, 1.733], [8.119, 6.311, 3.559], [0.443, 1.973, 6.316], [5.078, 5.873, 4.713], [9.721, 7.67, 5.073], [10.311, 4.212, 5.033], [4.612, 3.174, 0.773], [0.096, 8.882, 10.415], [2.275, 3.162, 4.774], [2.254, 6.589, 3.533], [6.25, 0.252, 4.915], [5.233, 7.943, 9.674], [7.004, 3.908, 4.598], [9.937, 2.779, 2.015], [0.398, 9.827, 6.025], [2.859, 5.738, 8.766], [1.408, 9.881, 1.949], [5.077, 3.347, 8.568], [9.713, 8.146, 7.723]], "Si": [[10.341, 0.798, 5.37], [1.85, 4.465, 8.699], [0.736, 8.498, 1.512], [7.378, 0.491, 6.061], [4.641, 10.255, 5.101], [1.034, 3.423, 5.794], [7.259, 5.516, 0.844], [8.475, 9.104, 8.228], [0.137, 8.254, 6.281], [6.532, 8.336, 0.137], [3.82, 2.755, 4.607], [5.872, 4.606, 5.483], [2.808, 6.418, 2.041], [3.01, 3.458, 0.817], [5.555, 3.38, 2.117], [8.923, 7.687, 3.665], [9.866, 0.005, 10.324]], "Ta": [[0.738, 1.339, 2.02], [6.2, 1.975, 8.757], [4.332, 9.12, 8.31]], "Y": [[5.945, 7.231, 3.208], [3.308, 7.091, 5.333], [7.385, 0.288, 2.583], [8.775, 4.224, 3.522], [1.29, 7.312, 9.013], [9.503, 3.474, 10.316], [5.204, 5.651, 8.52]]}}, "run_times": ["a learned potential's quench at 7 K/ps in LAMMPS, 4 melts to a run, 4 runs (400 atoms): 3,804 to 3,851 s each on 4 vCPUs (AMD EPYC).", "a learned potential's quench of 6 small cells in LAMMPS (79 atoms): 240 s on 4 vCPUs (AMD EPYC).", "r²SCAN relaxation, 6 runs (76 to 79 atoms): 45 to 86 s each on 16 vCPUs (AMD EPYC, Intel Xeon).", "r²SCAN single point, 6 runs (76 to 79 atoms): 6 to 10 s each on 16 vCPUs (AMD EPYC, Intel Xeon).", "HSE06 single point, 6 runs (76 to 79 atoms): 13 to 40 s each on 16 vCPUs (AMD EPYC, Intel Xeon)."]}